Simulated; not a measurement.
{"material": "P6₃mc BeO(10-10) on C2/c LiTa₃O₈(010)", "family": "junctions of semiconductors and insulators", "design": {"substrate": "LiTa3O8", "film": "BeO", "fit": 1}, "method": "One abrupt interface between two stoichiometric slabs in vacuum, at 0 K, with the film strained to the substrate. Indices are on the axes of each space group's standard setting. Each crystal was relaxed beforehand in r²SCAN+rVV10 in VASP. The learned potential PET-MAD ranked its faces and endings, and with D3 chose the arrangement, and but for magnetic metals and some other magnets set the film's thinning and inner displacements and each slab's far face, which DFT holds as they are. r²SCAN+rVV10 in our DFT code (PAW, 480 eV, dipole correction) relaxed up to 6 Å on each side of the interface, and the same atoms of each slab alone, for up to three pairs of endings. The values are those of the pair with the highest work of separation less the cost of its two cuts, which is the potential's less what the bare slabs gain in DFT. Band edges are those of the unstrained bulk crystals in HSE06, plus any spin–orbit shift from r²SCAN in VASP, lined up by the atoms' potentials in each slab's middle, and followed to the interface along any field there.", "check_against_measurements": {"summary": "The valence offsets were compared with published measurements on 103 pairs, whatever face was measured, and the conduction offsets on 40, many of them derived from measured gaps. They were 0.91 and 0.93 eV off (root mean square). Half of the valence offsets were within 0.38 eV, but 19 missed by over 1 eV, and the worst by 3.9 eV. Sorted afterwards, those with a face that is said to be made neutral by a partly filled plane, or with a warning of a field, did no better than predicting no change, and those with a gap of over 6 eV were about 1.2 eV off. The work and the dipole are unchecked. About a fifth of the library was added after this comparison: most of its magnets, ordered alloys and semimetals, every crystal of over 24 atoms, and those with Pr, Nd or a noble gas.", "properties": {"valence offset": {"bar": "missed, with a mean error in a change of 0.92 eV, against a bar of 0.35 and 1.76 for predicting no change", "least_change_taken_as_resolved": "0.95 eV"}, "conduction offset": {"bar": "missed, with a mean error in a change of 0.70 eV, against a bar of 0.35 and 1.42 for predicting no change", "least_change_taken_as_resolved": "0.95 eV"}}}, "warnings": ["Nothing tests how far the two crystals would react in time, or whether this interface could be grown. Other faces, endings or oxygen contents can give very different values."], "substrate": {"formula": "LiTa3O8", "space_group": "C2/c", "lattice_lengths_A": [9.385, 11.5, 5.027], "face": "(010)", "cells_in_the_ending": 1, "outer_planes_before_relaxing": "O₄, LiTa at 0.4 Å, Ta₂O₂ at 1.4 Å, O₂ at 1.7 Å", "on_the_relaxed_bare_face": "each element's outermost atom lies at a depth of 0.0 Å for O, 0.4 Å for Li and 0.9 Å for Ta", "hse06_gap_eV": 4.91, "r2scan_rvv10_gap_without_spin_orbit_coupling_eV": 3.9, "spin_orbit_coupling_included": true, "bare_ionisation_energy_eV": 8.93, "bare_electron_affinity_eV": 4.03}, "film": {"formula": "BeO", "space_group": "P6_3mc", "lattice_lengths_A": [2.689, 2.689, 4.366], "face": "(10-10)", "cells_in_the_ending": 1, "outer_planes_before_relaxing": "BeO, BeO at 0.8 Å, BeO at 2.3 Å", "on_the_relaxed_bare_face": "each element's outermost atom lies at a depth of 0.0 Å for O and 0.2 Å for Be", "note": "The lattice lengths are the unstrained crystal's, and the bare levels the strained film's.", "hse06_gap_eV": 9.59, "r2scan_rvv10_gap_without_spin_orbit_coupling_eV": 8.51, "spin_orbit_coupling_included": false, "bare_ionisation_energy_eV": 8.52, "bare_electron_affinity_eV": -1.07}, "fit": "4 cells of BeO(10-10) on 1 of LiTa₃O₈(010), with [1-213] along [001], in 47.2 Å² and 208 atoms; the film is strained by +3.3% and −2.8% in the plane and +0.1% along its normal", "values": {"valence_offset_eV": 0.06, "conduction_offset_eV": 4.75, "work_of_separation_J_per_m2": 1.15, "shortest_distance_across_A": 1.68, "interface_dipole_eV": -0.35, "alignment": "between types I and II, as the two valence edges are nearly level"}, "standard_errors": {}, "definitions": {"valence_offset_eV": "The film's valence edge less the substrate's.", "conduction_offset_eV": "The film's conduction edge less the substrate's.", "work_of_separation_J_per_m2": "The energy to part the interface into two relaxed slabs, with the film still strained.", "shortest_distance_across_A": "The shortest distance between an atom of the substrate and one of the film.", "interface_dipole_eV": "How far joining raises the film's levels against the substrate's, from where a common vacuum level puts them."}, "search": ["the learned potential PET-MAD, with D3's dispersion, relaxed 32 placings, and has a work of separation of 1.16 J/m² for this one", "LiTa₃O₈ ends, before relaxing and in one cell of its face, in O₄, LiTa at 0.4 Å, Ta₂O₂ at 1.4 Å, O₂ at 1.7 Å", "BeO ends, before relaxing and in one cell of its face, in BeO, BeO at 0.8 Å, BeO at 2.3 Å"], "other_endings": [], "bonding": "shortest distance across 1.68 Å (Be–O, the film's atom first); contacts within 1.17 times their covalent radii and 0.7 Å of both atoms' shortest: Be–O 4.2 per nm² at 1.68–1.76 Å, O–Ta 2.1 per nm² at 2.02 Å", "structure": {"cell_A": [[5.027, 0.0, 0.0], [-0.126, 9.384, 0.0], [0.0, 0.0, 51.84]], "symbols": "O O O O Ta Li Ta Ta O O O O O O O O Ta Ta Li Ta O O O O O O O O Ta Li Ta Ta O O O O O O O O Ta Ta Li Ta O O O O O O O O Ta Li Ta Ta O O O O O O O O Ta Ta Li Ta O O O O O O O O Ta Li Ta Ta O O O O O O O O Ta Ta Li Ta O O O O Be O Be O Be O Be O Be O Be O Be O Be O Be O Be O Be O Be O Be O Be O Be O Be O Be O Be O Be O Be O Be O Be O Be O Be O Be O Be O Be O Be O Be O Be O Be O Be O Be O Be O Be O Be O Be O Be O Be O Be O Be O Be O Be O Be O Be O Be O Be O Be O Be O Be O Be O Be O Be O Be O Be O Be O", "substrate_atoms": 96, "positions_from_the_learned_potential_A": [[0.41, 5.91, 6.79], [1.97, 3.48, 6.8], [2.35, 8.29, 6.88], [0.04, 1.09, 6.89], [3.64, 9.38, 7.67], [3.71, 4.69, 7.23], [1.27, 6.87, 7.97], [1.11, 2.51, 7.98], [4.74, 8.11, 8.47], [2.67, 1.28, 8.47], [2.91, 6.03, 8.46], [4.5, 3.36, 8.46], [1.99, 3.36, 9.62], [0.4, 6.02, 9.61], [0.17, 1.16, 9.73], [2.22, 8.23, 9.72], [3.63, 2.51, 10.06], [3.79, 6.87, 10.05], [1.2, 4.69, 10.86], [1.13, 9.38, 10.93], [2.81, 1.16, 11.16], [4.6, 8.22, 11.16], [4.47, 3.63, 11.29], [2.95, 5.76, 11.29], [0.49, 1.09, 12.5], [1.89, 8.29, 12.5], [2.08, 3.6, 12.71], [0.3, 5.79, 12.71], [3.71, 4.69, 12.82], [3.77, 0.0, 12.95], [1.21, 2.25, 13.77], [1.18, 7.13, 13.77], [4.57, 3.44, 14.06], [2.84, 5.94, 14.06], [2.83, 1.35, 14.19], [4.58, 8.03, 14.19], [2.07, 8.03, 15.34], [0.32, 1.35, 15.34], [0.33, 5.94, 15.48], [2.06, 3.44, 15.48], [3.69, 7.13, 15.76], [3.72, 2.25, 15.76], [1.26, 0.0, 16.59], [1.19, 4.69, 16.72], [2.82, 5.79, 16.83], [4.6, 3.6, 16.83], [4.41, 8.29, 17.04], [3.01, 1.09, 17.04], [0.43, 5.79, 18.25], [1.96, 3.6, 18.25], [2.02, 8.29, 18.46], [0.37, 1.1, 18.46], [3.77, 0.0, 18.57], [3.71, 4.69, 18.69], [1.15, 6.95, 19.52], [1.24, 2.44, 19.52], [4.51, 8.14, 19.81], [2.91, 1.25, 19.81], [2.77, 6.04, 19.94], [4.65, 3.34, 19.94], [2.13, 3.34, 21.09], [0.25, 6.04, 21.09], [0.39, 1.25, 21.23], [1.99, 8.14, 21.23], [3.75, 2.44, 21.51], [3.66, 6.95, 21.51], [1.19, 4.69, 22.34], [1.26, 0.0, 22.47], [2.88, 1.1, 22.58], [4.53, 8.29, 22.58], [4.47, 3.6, 22.79], [2.94, 5.79, 22.79], [0.47, 1.08, 24.01], [1.92, 8.3, 23.99], [2.08, 3.6, 24.21], [0.32, 5.76, 24.2], [3.71, 4.69, 24.35], [3.65, 9.37, 24.48], [1.16, 2.27, 25.25], [1.22, 7.11, 25.23], [4.61, 3.51, 25.61], [2.82, 5.87, 25.59], [2.82, 1.46, 25.69], [4.6, 7.93, 25.63], [2.06, 8.0, 26.79], [0.32, 1.41, 26.83], [0.32, 5.88, 27.16], [2.11, 3.53, 27.18], [3.73, 7.21, 27.31], [3.66, 2.17, 27.36], [1.12, 9.38, 27.69], [1.19, 4.69, 28.29], [2.81, 5.92, 28.62], [4.68, 3.51, 28.68], [4.57, 8.4, 28.25], [2.79, 0.99, 28.3], [3.96, 8.04, 44.82], [2.71, 7.24, 45.05], [2.87, 5.79, 44.41], [1.47, 4.87, 44.34], [4.71, 6.93, 42.72], [3.33, 6.06, 42.76], [2.22, 6.95, 42.0], [0.82, 6.05, 41.99], [4.08, 8.12, 40.44], [2.68, 7.22, 40.45], [2.85, 5.77, 39.67], [1.45, 4.88, 39.66], [4.72, 6.94, 38.11], [3.32, 6.05, 38.12], [2.21, 6.94, 37.34], [0.81, 6.05, 37.33], [4.08, 8.12, 35.78], [2.68, 7.22, 35.79], [2.85, 5.77, 35.01], [1.45, 4.88, 35.0], [4.73, 6.95, 33.45], [3.34, 6.04, 33.45], [3.49, 4.59, 32.65], [2.09, 3.72, 32.68], [4.1, 8.14, 31.07], [2.7, 7.22, 31.09], [2.85, 5.8, 30.29], [1.41, 4.85, 30.3], [2.8, 1.0, 44.82], [1.54, 0.21, 45.05], [1.58, 8.13, 44.41], [0.18, 7.22, 44.34], [3.42, 9.28, 42.72], [2.04, 8.4, 42.76], [0.93, 9.3, 42.0], [4.55, 8.4, 41.99], [2.92, 1.08, 40.44], [1.52, 0.19, 40.45], [1.57, 8.12, 39.67], [0.16, 7.22, 39.66], [3.44, 9.29, 38.11], [2.03, 8.4, 38.12], [0.92, 9.29, 37.34], [4.55, 8.4, 37.33], [2.92, 1.08, 35.78], [1.52, 0.19, 35.79], [1.57, 8.12, 35.01], [0.16, 7.22, 35.0], [3.44, 9.3, 33.44], [2.04, 8.38, 33.46], [2.23, 6.92, 32.69], [0.82, 6.03, 32.68], [2.94, 1.12, 31.05], [1.55, 0.18, 31.12], [1.46, 8.05, 30.66], [0.21, 7.21, 30.46], [1.51, 3.35, 44.82], [0.26, 2.55, 45.05], [0.41, 1.1, 44.41], [4.04, 0.18, 44.34], [2.26, 2.24, 42.72], [0.88, 1.36, 42.76], [4.8, 2.26, 42.0], [3.39, 1.36, 41.99], [1.63, 3.42, 40.44], [0.23, 2.53, 40.45], [0.4, 1.08, 39.67], [4.03, 0.19, 39.66], [2.27, 2.25, 38.11], [0.87, 1.36, 38.12], [4.79, 2.25, 37.34], [3.39, 1.36, 37.33], [1.63, 3.42, 35.78], [0.23, 2.53, 35.79], [0.4, 1.08, 35.01], [4.03, 0.19, 35.0], [2.27, 2.26, 33.45], [0.87, 1.36, 33.46], [0.92, 9.28, 32.74], [4.56, 8.39, 32.71], [1.66, 3.37, 31.13], [0.25, 2.53, 31.14], [0.31, 1.02, 30.69], [4.1, 0.23, 30.52], [0.22, 5.69, 44.82], [3.99, 4.9, 45.05], [4.15, 3.44, 44.41], [2.75, 2.52, 44.34], [0.97, 4.59, 42.72], [4.62, 3.71, 42.76], [3.51, 4.61, 42.0], [2.1, 3.7, 41.99], [0.34, 5.77, 40.44], [3.97, 4.88, 40.45], [4.14, 3.42, 39.67], [2.74, 2.53, 39.66], [0.99, 4.6, 38.11], [4.61, 3.7, 38.12], [3.5, 4.6, 37.34], [2.1, 3.7, 37.33], [0.34, 5.77, 35.78], [3.97, 4.88, 35.79], [4.14, 3.42, 35.01], [2.74, 2.53, 35.0], [0.98, 4.6, 33.46], [4.61, 3.72, 33.45], [4.76, 2.26, 32.71], [3.38, 1.38, 32.71], [0.3, 5.8, 31.13], [3.95, 4.89, 31.06], [4.11, 3.37, 30.34], [2.77, 2.59, 30.42]], "relaxed_positions_A": [[0.41, 5.91, 6.79], [1.97, 3.48, 6.8], [2.35, 8.29, 6.88], [0.04, 1.09, 6.89], [3.64, 9.38, 7.67], [3.71, 4.69, 7.23], [1.27, 6.87, 7.97], [1.11, 2.51, 7.98], [4.74, 8.11, 8.47], [2.67, 1.28, 8.47], [2.91, 6.03, 8.46], [4.5, 3.36, 8.46], [1.99, 3.36, 9.62], [0.4, 6.02, 9.61], [0.17, 1.16, 9.73], [2.22, 8.23, 9.72], [3.63, 2.51, 10.06], [3.79, 6.87, 10.05], [1.2, 4.69, 10.86], [1.13, 9.38, 10.93], [2.81, 1.16, 11.16], [4.6, 8.22, 11.16], [4.47, 3.63, 11.29], [2.95, 5.76, 11.29], [0.49, 1.09, 12.5], [1.89, 8.29, 12.5], [2.08, 3.6, 12.71], [0.3, 5.79, 12.71], [3.71, 4.69, 12.82], [3.77, 0.0, 12.95], [1.21, 2.25, 13.77], [1.18, 7.13, 13.77], [4.57, 3.44, 14.06], [2.84, 5.94, 14.06], [2.83, 1.35, 14.19], [4.58, 8.03, 14.19], [2.07, 8.03, 15.34], [0.32, 1.35, 15.34], [0.33, 5.94, 15.48], [2.06, 3.44, 15.48], [3.69, 7.13, 15.76], [3.72, 2.25, 15.76], [1.26, 0.0, 16.59], [1.19, 4.69, 16.72], [2.82, 5.79, 16.83], [4.6, 3.6, 16.83], [4.41, 8.29, 17.04], [3.01, 1.09, 17.04], [0.43, 5.79, 18.25], [1.96, 3.6, 18.25], [2.02, 8.29, 18.46], [0.37, 1.1, 18.46], [3.77, 0.0, 18.57], [3.71, 4.69, 18.69], [1.15, 6.95, 19.52], [1.24, 2.44, 19.52], [4.51, 8.14, 19.81], [2.91, 1.25, 19.81], [2.77, 6.04, 19.94], [4.65, 3.34, 19.94], [2.13, 3.34, 21.09], [0.25, 6.04, 21.09], [0.39, 1.25, 21.23], [1.99, 8.14, 21.23], [3.75, 2.44, 21.51], [3.66, 6.95, 21.51], [1.19, 4.69, 22.34], [1.26, 0.0, 22.47], [2.88, 1.1, 22.58], [4.53, 8.29, 22.58], [4.47, 3.6, 22.79], [2.94, 5.79, 22.79], [0.48, 1.09, 24.0], [1.92, 8.29, 23.98], [2.08, 3.61, 24.23], [0.32, 5.76, 24.21], [3.71, 4.69, 24.34], [3.64, 9.38, 24.45], [1.16, 2.27, 25.26], [1.22, 7.12, 25.23], [4.6, 3.51, 25.6], [2.82, 5.88, 25.58], [2.81, 1.46, 25.69], [4.6, 7.94, 25.63], [2.05, 7.99, 26.81], [0.32, 1.41, 26.85], [0.32, 5.87, 27.17], [2.11, 3.54, 27.18], [3.72, 7.2, 27.3], [3.67, 2.17, 27.37], [1.11, 9.38, 27.72], [1.2, 4.7, 28.3], [2.82, 5.92, 28.62], [4.68, 3.51, 28.69], [4.56, 8.39, 28.25], [2.79, 1.0, 28.3], [3.96, 8.04, 44.84], [2.71, 7.24, 45.07], [2.87, 5.79, 44.43], [1.47, 4.87, 44.36], [4.71, 6.93, 42.74], [3.33, 6.06, 42.78], [2.22, 6.95, 42.02], [0.82, 6.05, 42.01], [4.08, 8.12, 40.46], [2.68, 7.22, 40.47], [2.86, 5.77, 39.68], [1.45, 4.88, 39.68], [4.72, 6.94, 38.13], [3.32, 6.05, 38.14], [2.21, 6.94, 37.35], [0.81, 6.05, 37.35], [4.08, 8.12, 35.8], [2.68, 7.22, 35.81], [2.86, 5.77, 35.02], [1.45, 4.88, 35.02], [4.74, 6.95, 33.47], [3.33, 6.04, 33.46], [3.49, 4.6, 32.66], [2.09, 3.72, 32.69], [4.1, 8.14, 31.07], [2.7, 7.22, 31.1], [2.85, 5.8, 30.3], [1.41, 4.85, 30.31], [2.8, 1.0, 44.84], [1.54, 0.21, 45.07], [1.58, 8.13, 44.43], [0.18, 7.22, 44.36], [3.43, 9.28, 42.74], [2.04, 8.4, 42.78], [0.93, 9.3, 42.02], [4.56, 8.4, 42.01], [2.92, 1.08, 40.46], [1.52, 0.19, 40.47], [1.57, 8.12, 39.68], [0.17, 7.22, 39.68], [3.44, 9.29, 38.13], [2.04, 8.4, 38.14], [0.92, 9.29, 37.35], [4.55, 8.4, 37.35], [2.92, 1.08, 35.8], [1.52, 0.19, 35.81], [1.57, 8.12, 35.02], [0.17, 7.22, 35.02], [3.45, 9.3, 33.46], [2.04, 8.38, 33.47], [2.23, 6.92, 32.7], [0.82, 6.03, 32.69], [2.94, 1.12, 31.06], [1.55, 0.18, 31.13], [1.46, 8.05, 30.65], [0.22, 7.22, 30.47], [1.51, 3.35, 44.84], [0.26, 2.55, 45.07], [0.42, 1.1, 44.43], [4.04, 0.18, 44.36], [2.26, 2.24, 42.74], [0.88, 1.36, 42.78], [4.8, 2.26, 42.02], [3.39, 1.36, 42.01], [1.63, 3.43, 40.46], [0.23, 2.53, 40.47], [0.41, 1.08, 39.68], [4.03, 0.19, 39.68], [2.27, 2.25, 38.13], [0.87, 1.36, 38.14], [4.79, 2.25, 37.35], [3.39, 1.36, 37.35], [1.63, 3.43, 35.8], [0.23, 2.53, 35.81], [0.41, 1.08, 35.02], [4.03, 0.19, 35.02], [2.28, 2.26, 33.47], [0.87, 1.36, 33.47], [0.92, 9.28, 32.75], [4.56, 8.39, 32.72], [1.66, 3.37, 31.14], [0.25, 2.53, 31.15], [0.31, 1.02, 30.69], [4.1, 0.23, 30.52], [0.22, 5.69, 44.84], [4.0, 4.9, 45.07], [4.15, 3.44, 44.43], [2.76, 2.52, 44.36], [0.98, 4.59, 42.74], [4.62, 3.71, 42.78], [3.51, 4.61, 42.02], [2.1, 3.7, 42.01], [0.34, 5.77, 40.46], [3.97, 4.88, 40.47], [4.14, 3.43, 39.68], [2.74, 2.53, 39.68], [0.99, 4.6, 38.13], [4.61, 3.7, 38.14], [3.5, 4.6, 37.35], [2.1, 3.7, 37.35], [0.34, 5.77, 35.8], [3.97, 4.88, 35.81], [4.14, 3.43, 35.02], [2.74, 2.53, 35.02], [0.99, 4.6, 33.47], [4.6, 3.72, 33.46], [4.76, 2.26, 32.72], [3.38, 1.38, 32.72], [0.3, 5.8, 31.14], [3.95, 4.89, 31.06], [4.11, 3.37, 30.34], [2.77, 2.59, 30.42]], "largest_force_eV_per_A": 0.016}, "run_times": ["structure search with the learned potential PET-MAD and D3 (208 atoms): 541 s on 16 vCPUs (AMD EPYC).", "r²SCAN+rVV10 potentials and edges of a bulk crystal in our DFT code, 2 runs (4 to 24 atoms): 3 to 10 s each on 16 vCPUs (AMD EPYC).", "HSE06 band edges of a bulk crystal in our DFT code (24 atoms): 12 s on 60 vCPUs (AMD EPYC).", "HSE06 band edges of a bulk crystal in our DFT code (4 atoms): 4 s on 16 vCPUs (AMD EPYC).", "r²SCAN+rVV10 relaxation of a slab in our DFT code, 3 runs (96 to 208 atoms): 64 to 381 s each on 16 vCPUs (Intel Xeon).", "r²SCAN+rVV10 single point of a slab in our DFT code, 3 runs (96 to 208 atoms): 25 to 67 s each on 16 vCPUs (AMD EPYC, Intel Xeon)."]}